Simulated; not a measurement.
{"formula": "BaY2Si2S8", "space_group": "Cc", "property": "effective masses", "method": {"name": "r²SCAN without spin–orbit coupling or phonons, as the bare bands' conductivity masses, averaged over each edge's carriers at 300 K", "program": "The DFT code and BoltzTraP2 26.3.1"}, "notes": ["A carrier's mass is the harmonic mean over directions.", "The distance to the next band is the least at one k-point, among the states within 0.1 eV of the edge.", "Coordinates of k are in the reciprocal axes of the conventional cell.", "The remaining notes are on the crystal's structure and ground state.", "The gap in r²SCAN is typically 20 to 30% too narrow, by our tests."], "caution": "Some of these results are doubtful; see the notes after them.", "values": {"electron_mass_mₑ": 4.1, "electron_masses_by_direction_mₑ": {"along b": 2.4, "at 10° from a": 5.0, "at 10° from the normal to the ab plane": 9.5}, "electron_density_of_states_mass_mₑ": 8.1, "effective_density_of_conduction_states_at_300_K_per_cm3": 5.8e+20, "conduction_bottom_at": "near k = (0.19, 0.34, −0.32)", "distance_to_the_next_conduction_band_eV": 0.0, "hole_mass_mₑ": 5.8, "hole_masses_by_direction_mₑ": {"at 13° from [10−1]": 4.2, "along b": 5.5, "at 13° from [101]": 11}, "hole_density_of_states_mass_mₑ": 6.3, "effective_density_of_valence_states_at_300_K_per_cm3": 3.9e+20, "valence_top_at": "zone-boundary point k = (0.5, 0.5, 0)", "distance_to_the_next_valence_band_eV": 0.0}, "structure": {"cell": {"a": 15.28, "b": 9.248, "c": 10.236, "beta": 120.89}, "sites": [["Ba", "4a", 0, 0.0611, 0], ["Y", "4a", 0.1656, 0.4027, 0.4944], ["Y", "4a", 0.321, 0.0757, 0.0079], ["Si", "4a", 0.24, 0.2702, 0.2274], ["Si", "4a", 0.4, 0.2215, 0.7646], ["S", "4a", 0.1629, 0.2649, 0.9842], ["S", "4a", 0.1791, 0.1464, 0.342], ["S", "4a", 0.2259, 0.4844, 0.2871], ["S", "4a", 0.2505, 0.1486, 0.6996], ["S", "4a", 0.3812, 0.4279, 0.6666], ["S", "4a", 0.3836, 0.1833, 0.2945], ["S", "4a", 0.483, 0.0939, 0.6949], ["S", "4a", 0.4879, 0.2147, 0.0075]], "relaxed_in": "r²SCAN", "starting_structure": "a guess, made by putting other elements into another crystal's structure, and relaxing or resizing it with learned potentials"}, "ground_state": {"method": "r²SCAN", "program": "dft", "energy_above_hull_meV_per_atom": 10, "magnetic_order": "none"}, "notes_on_the_results": {"notes": ["The conduction band comes within 0.02 eV of its bottom at the zone-boundary point k = (0.5, 0.5, 0) too."], "on_the_method": {"known_error": "We have no test on bands as narrow as its electrons' and holes', whose masses depend strongly on the functional, and whose real carriers often hop as small polarons."}}, "run_times": {"this_property": ["r²SCAN single point with band energies, 5 runs (26 atoms, 16 k-points): from 20 s (bands at 30 k-points) to 2.8 min (bands at 320 k-points) on 16 vCPUs (AMD EPYC), summing to 9.2 min.", "r²SCAN single point with band energies (26 atoms, 16 k-points, bands at 1 k-point): 20 s on 4 vCPUs (AMD EPYC).", "BoltzTraP2, band interpolation and Boltzmann transport (26 atoms, 11 bands, 472 irreducible k-points): 7 s on 4 vCPUs (AMD EPYC).", "Together these used 2.5 vCPU-hours."]}}